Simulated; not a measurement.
{"formula": "GdY15O24", "space_group": "C2", "property": "band gap", "method": {"name": "HSE06, without phonons or spin–orbit coupling", "program": "dft"}, "notes": ["The least direct gap is taken within one spin.", "HSE06's band edges were sought on its k-mesh, at points where the ground state's bands lie at or near their edges, and where its own levels pointed to a narrower gap. So a place that symmetry doesn't fix is usually taken from those bands, and is only rough.", "HSE06 with spin–orbit coupling isn't set up here for magnets.", "Coordinates of k are in the reciprocal axes of the conventional cell.", "The remaining notes are on the crystal's structure and ground state.", "r²SCAN can choose the wrong magnetic order, or give one to a crystal that really has none."], "caution": "The crystal's structure or ground state is in some doubt; see the notes after the results.", "structure": {"cell": {"a": 15.011, "b": 10.625, "c": 10.62, "beta": 134.96}, "sites": [["Gd", "2a", 0, -0.0004, 0], ["Y", "2a", 0, 0.5005, 0], ["Y", "2b", 0, 0.4352, 0.5], ["Y", "2b", 0, 0.9353, 0.5], ["Y", "4c", 0.0329, 0.2183, 0.7827], ["Y", "4c", 0.0325, 0.7172, 0.283], ["Y", "4c", 0.2494, 0.2171, 0.7489], ["Y", "4c", 0.2494, 0.4675, 0.5315], ["Y", "4c", 0.2498, 0.4679, 0.0327], ["Y", "4c", 0.2496, 0.7183, 0.7494], ["O", "4c", 0.1091, 0.0878, 0.7074], ["O", "4c", 0.1093, 0.3479, 0.0111], ["O", "4c", 0.1092, 0.5879, 0.5111], ["O", "4c", 0.1108, 0.8459, 0.2106], ["O", "4c", 0.1194, 0.3164, 0.4789], ["O", "4c", 0.1202, 0.6197, 0.9797], ["O", "4c", 0.12, 0.8165, 0.7607], ["O", "4c", 0.1213, 0.1201, 0.264], ["O", "4c", 0.1521, 0.3586, 0.7819], ["O", "4c", 0.1514, 0.5764, 0.2813], ["O", "4c", 0.1515, 0.8585, 0.5218], ["O", "4c", 0.1532, 0.0789, 0.0223]], "relaxed_in": "r²SCAN", "starting_structure": "a guess, made by putting other elements into another crystal's structure, and relaxing or resizing it with learned potentials"}, "values": {"band_gap_eV": 5.59, "gap_type": "between opposite spins", "valence_top_at": "near k = (0.65, 0, −0.55)", "conduction_bottom_at": "Γ", "least_direct_gap_eV": 5.62, "least_direct_gap_at": "Γ", "band_gap_with_spin_orbit_eV": null}, "ground_state": {"method": "r²SCAN", "program": "dft", "energy_above_hull_meV_per_atom": 0, "band_gap_eV": 4.51, "magnetic_order": "ferromagnetic", "kind_of_order_is_decided_in_this_method": false}, "notes_on_the_results": {"notes": ["The valence top is in the majority spin, and the conduction bottom in the other.", "The remaining notes are on the crystal's structure and ground state.", "The magnetic order is undecided, since the lowest states are too close to rank with confidence. The spins lie 9.2 Å or more apart and hardly couple, so they would be paramagnetic at all but the lowest temperatures."], "on_the_method": {"known_error": "In our tests on crystals other than halides to which it gave 4 to 6 eV, HSE06 missed 14 measured band gaps by 0.4 eV on average, nearly always too narrow, and 28 edges of absorption by as much, either way."}}, "run_times": {"this_property": ["HSE06 single point with band energies (40 atoms, 2×2×2 k-mesh, bands at 3 k-points, spin-polarised): 2.0 min on 16 vCPUs (AMD EPYC)."]}}